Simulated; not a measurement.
{"material": "P-6m2 TaN(10-11) on R-3m SnSb₂Te₄(0001)", "family": "metals on semiconductors and insulators", "design": {"substrate": "SnSb2Te4", "film": "TaN P-6m2", "fit": 1}, "method": "One abrupt interface between two stoichiometric slabs in vacuum, at 0 K, with the film strained to the substrate. Indices are on the axes of each space group's standard setting. Each crystal was relaxed beforehand in r²SCAN+rVV10 in VASP. The learned potential PET-MAD ranked its faces and endings, and with D3 chose the arrangement, and but for magnetic metals and some other magnets set the film's thinning and inner displacements and each slab's far face, which DFT holds as they are. r²SCAN+rVV10 in our DFT code (PAW, 480 eV, dipole correction) relaxed up to 6 Å on each side of the interface, and the same atoms of each slab alone, for up to three pairs of endings. The values are those of the pair with the highest work of separation less the cost of its two cuts, which is the potential's less what the bare slabs gain in DFT. Band edges are those of the unstrained bulk crystals in HSE06, plus any spin–orbit shift from r²SCAN in VASP, lined up by the atoms' potentials in each slab's middle, and followed to the interface along any field there.", "check_against_measurements": {"summary": "The barriers were compared with published measurements on 249 pairs, whatever face was measured and with a pair's two barriers related by its measured gap, and were 0.45 eV off for electrons and 0.53 for holes (root mean square), with the largest misses on wide gaps. Their differences between two substrates under one metal beat predicting none, though for electrons only narrowly without the gaps of over 5 eV, but those between two metals on one substrate didn't: they were 0.44 eV off against 0.38, though 70% of those measured at 0.2 eV or more had the right sign. The works were compared with those of 62 pairs, mostly from liquid drops on ceramics or glass and then raised by 28% (the median by which the solid metals' calculated surface energies exceed their liquids' measured surface tensions), and were 0.76 J/m² too high on average, most of all on nitrides, SiC and diamond, and their differences were worse than predicting none (1.04 against 0.54 J/m²). The dipole is unchecked. Where two metals' barriers were calculated to differ by 0.65 eV or more, the measured difference was typically a third of that, so a ranking of metals is the calculation's, and may not hold in real contacts. The 25 electron barriers that were calculated at 0.6 eV or less, with 1.5 eV or more for holes, were 0.5 eV too low on average. About a fifth of the library was added after this comparison: most of its magnets, ordered alloys and semimetals, every crystal of over 24 atoms, and those with Pr, Nd or a noble gas. Eleven electron barriers with those metals, seven of them Cr's, were then 0.77 eV off, or 0.43 without Cr on BN, which was 2.2 eV too low. Three more were stopped unfinished.", "properties": {"electron barrier": {"bar": "missed, with an error in a change of substrate of 0.63 eV, against a bar of 0.40 and 1.31 for predicting no change", "least_change_taken_as_resolved": "0.65 eV"}, "hole barrier": {"bar": "missed, with an error in a change of substrate of 0.80 eV, against a bar of 0.40 and 1.71 for predicting no change", "least_change_taken_as_resolved": "0.8 eV"}}, "failed": {"a barrier's change between two metals on one substrate": "an error of 0.44 eV, against a bar of 0.40 and 0.38 for predicting no change", "work of separation": "an error in a change of 1.04 J/m², against a bar of 0.45 and 0.54 for predicting no change"}}, "known_limit": "Against measurements of liquid metals on crystals with a gap, this method's works of separation did worse than predicting no change. They are those of ideal, clean faces, and can be many times the measured ones, above all on diamond, SiC and nitrides. Our DFT code often warns that a k-mesh, which is shifted off Γ, lacks the crystal's symmetry. For 107 bulk crystals with that warning, the HSE06 gaps were within 0.1 eV of VASP's. Its effect on the slabs is untested.", "warnings": ["Spin–orbit coupling may close or invert SnSb₂Te₄'s gap, which these edges don't allow for, so they may be out by a few tenths of an eV.", "Nothing tests how far the two crystals would react in time, or whether this interface could be grown. Other faces, endings or oxygen contents can give very different values."], "caution": "Some of these results are doubtful; see the notes after them.", "substrate": {"formula": "SnSb2Te4", "space_group": "R-3m", "lattice_lengths_A": [4.333, 4.333, 42.31], "face": "(0001)", "cells_in_the_ending": 1, "outer_planes_before_relaxing": "Te, Sb at 1.7 Å", "on_the_relaxed_bare_face": "each element's outermost atom lies at a depth of 0.0 Å for Te, 1.7 Å for Sb and 5.5 Å for Sn", "hse06_gap_eV": 0.22, "r2scan_rvv10_gap_without_spin_orbit_coupling_eV": 0.43, "spin_orbit_coupling_included": true, "bare_ionisation_energy_eV": 4.81, "bare_electron_affinity_eV": 4.59}, "film": {"formula": "TaN", "space_group": "P-6m2", "lattice_lengths_A": [2.931, 2.931, 2.881], "face": "(10-11)", "cells_in_the_ending": 1, "outer_planes_before_relaxing": "Ta, N at 0.3 Å, Ta at 1.9 Å, N at 2.2 Å", "on_the_relaxed_bare_face": "each element's outermost atom lies at a depth of 0.0 Å for Ta and 0.4 Å for N", "note": "The lattice lengths are the unstrained crystal's, and the bare levels the strained film's.", "bare_work_function_eV": 4.55}, "fit": "6 cells of TaN(10-11) on 4 of SnSb₂Te₄(0001), with [10-1-2] along [10-10], in 65.0 Å² and 140 atoms; the film is strained by −1.4% and −2.3% in the plane and +1.1% along its normal", "values": {"electron_barrier_eV": -0.26, "hole_barrier_eV": 0.48, "work_of_separation_J_per_m2": 2.15, "shortest_distance_across_A": 2.73, "interface_dipole_eV": 0.22}, "standard_errors": {"electron_barrier_eV": 0.26, "hole_barrier_eV": 0.26, "interface_dipole_eV": 0.26}, "definitions": {"electron_barrier_eV": "The substrate's conduction edge less the Fermi level.", "hole_barrier_eV": "The Fermi level less the substrate's valence edge.", "work_of_separation_J_per_m2": "The energy to part the interface into two relaxed slabs, with the film still strained.", "shortest_distance_across_A": "The shortest distance between an atom of the substrate and one of the film.", "interface_dipole_eV": "How far joining raises the film's levels against the substrate's, from where a common vacuum level puts them.", "standard_errors": "Rough allowances for tied endings, a field in a slab, charge in r²SCAN's bands or a semimetal's gap on the k-mesh. They aren't statistical, and leave out the method's own error."}, "search": ["the learned potential PET-MAD, with D3's dispersion, relaxed 32 placings, and has a work of separation of 2.23 J/m² for this one", "SnSb₂Te₄ ends, before relaxing and in one cell of its face, in Te, Sb at 1.7 Å", "TaN ends, before relaxing and in one cell of its face, in Ta, N at 0.3 Å, Ta at 1.9 Å, N at 2.2 Å"], "other_endings": [], "bonding": "shortest distance across 2.73 Å (Ta–Te, the film's atom first); contacts within 1.17 times their covalent radii and 0.7 Å of both atoms' shortest: Ta–Te 13.8 per nm² at 2.73–3.24 Å, Ta–Sb 3.1 per nm² at 2.86–3.04 Å", "structure": {"cell_A": [[0.0, 7.505, 0.0], [-8.666, 0.0, 0.0], [0.0, 0.0, 53.76]], "symbols": "Te Sb Te Sn Te Sb Te Te Sb Te Sn Te Sb Te Te Sb Te Sn Te Sb Te Te Sb Te Sn Te Sb Te Te Sb Te Sn Te Sb Te Te Sb Te Sn Te Sb Te Te Sb Te Sn Te Sb Te Te Sb Te Sn Te Sb Te N Ta N Ta N Ta N Ta N Ta N Ta N Ta N Ta N Ta N Ta N Ta N Ta N Ta N Ta N Ta N Ta N Ta N Ta N Ta N Ta N Ta N Ta N Ta N Ta N Ta N Ta N Ta N Ta N Ta N Ta N Ta N Ta N Ta N Ta N Ta N Ta N Ta N Ta N Ta N Ta N Ta N Ta", "substrate_atoms": 56, "positions_from_the_learned_potential_A": [[-2.16, 1.25, 7.15], [-4.33, 0.01, 8.81], [-4.33, 2.5, 10.79], [-2.17, 1.25, 12.67], [-4.33, 0.0, 14.55], [-4.33, 2.5, 16.52], [-2.17, 1.25, 18.18], [-4.33, 0.0, 21.26], [-4.33, 2.5, 22.92], [-2.17, 1.25, 24.89], [-4.33, -0.0, 26.77], [-4.31, 2.48, 28.6], [-2.12, 1.45, 30.34], [-1.96, 3.6, 32.52], [-4.33, 5.01, 7.15], [-6.5, 3.76, 8.81], [-6.5, 6.26, 10.79], [-4.33, 5.0, 12.67], [-6.5, 3.75, 14.55], [-6.5, 6.25, 16.52], [-4.33, 5.0, 18.18], [-6.5, 3.75, 21.26], [-6.5, 6.25, 22.92], [-4.33, 5.0, 24.89], [-6.5, 3.75, 26.77], [-6.47, 6.25, 28.88], [-4.43, 4.76, 30.51], [-3.87, 7.16, 32.49], [-6.5, 1.25, 7.15], [-8.66, 0.01, 8.81], [-0.0, 2.5, 10.79], [-6.5, 1.25, 12.67], [-8.67, 0.0, 14.55], [-0.0, 2.5, 16.52], [-6.5, 1.25, 18.18], [-8.67, 0.0, 21.26], [-8.67, 2.5, 22.92], [-6.5, 1.25, 24.89], [0.0, 0.0, 26.77], [-8.65, 2.53, 28.76], [-5.26, 2.31, 32.37], [-6.88, 4.82, 32.76], [-8.66, 5.01, 7.15], [-2.16, 3.76, 8.81], [-2.17, 6.26, 10.79], [-8.67, 5.0, 12.67], [-2.17, 3.75, 14.55], [-2.17, 6.25, 16.52], [-0.0, 5.0, 18.18], [-2.17, 3.75, 21.26], [-2.17, 6.25, 22.92], [-0.0, 5.0, 24.89], [-2.17, 3.75, 26.77], [-2.25, 6.27, 28.64], [-0.09, 5.22, 30.5], [-0.37, 7.48, 32.55], [-5.01, 3.58, 46.61], [-3.56, 5.08, 46.37], [-5.01, 5.63, 44.77], [-5.01, 3.49, 44.47], [-3.57, 4.0, 42.83], [-5.01, 5.59, 42.54], [-3.57, 6.1, 40.95], [-3.57, 3.95, 40.62], [-5.0, 4.44, 39.05], [-3.56, 6.05, 38.7], [-3.56, 2.78, 37.11], [-4.99, 4.38, 36.81], [-3.59, 4.86, 35.22], [-2.11, 6.53, 34.74], [-6.45, 7.33, 46.61], [-5.01, 1.33, 46.37], [-6.45, 1.88, 44.77], [-6.45, 7.24, 44.47], [-5.01, 0.24, 42.83], [-6.45, 1.84, 42.54], [-5.01, 2.34, 40.95], [-5.01, 0.19, 40.62], [-6.45, 0.69, 39.05], [-5.01, 2.29, 38.71], [-5.0, 6.53, 37.12], [-6.45, 0.64, 36.8], [-5.02, 1.1, 35.3], [-3.59, 2.74, 34.79], [-7.9, 3.58, 46.61], [-6.45, 5.08, 46.37], [-7.9, 5.63, 44.77], [-7.9, 3.49, 44.47], [-6.45, 4.0, 42.83], [-7.9, 5.59, 42.54], [-6.45, 6.1, 40.95], [-6.45, 3.95, 40.62], [-7.9, 4.44, 39.05], [-6.45, 6.05, 38.71], [-6.45, 2.78, 37.14], [-7.92, 4.4, 36.8], [-6.44, 4.87, 35.41], [-5.07, 6.46, 34.87], [-0.68, 7.33, 46.61], [-7.89, 1.33, 46.37], [-0.68, 1.88, 44.77], [-0.68, 7.24, 44.47], [-7.9, 0.24, 42.83], [-0.68, 1.84, 42.54], [-7.9, 2.34, 40.95], [-7.9, 0.19, 40.62], [-0.68, 0.69, 39.04], [-7.9, 2.29, 38.71], [-7.91, 6.54, 37.13], [-0.69, 0.65, 36.76], [-7.88, 1.14, 35.28], [-6.46, 2.76, 34.85], [-2.12, 3.58, 46.61], [-0.67, 5.08, 46.37], [-2.12, 5.63, 44.77], [-2.12, 3.49, 44.47], [-0.68, 4.0, 42.83], [-2.12, 5.59, 42.54], [-0.68, 6.1, 40.95], [-0.68, 3.95, 40.62], [-2.12, 4.44, 39.03], [-0.68, 6.05, 38.7], [-0.69, 2.79, 37.11], [-2.12, 4.41, 36.74], [-0.66, 4.89, 35.26], [-7.87, 6.49, 34.87], [-3.57, 7.33, 46.61], [-2.12, 1.33, 46.37], [-3.56, 1.88, 44.77], [-3.56, 7.24, 44.47], [-2.12, 0.24, 42.83], [-3.56, 1.84, 42.54], [-2.12, 2.34, 40.95], [-2.12, 0.19, 40.62], [-3.56, 0.69, 39.04], [-2.12, 2.3, 38.7], [-2.12, 6.54, 37.09], [-3.55, 0.64, 36.76], [-2.12, 1.13, 35.24], [-0.65, 2.75, 34.84]], "relaxed_positions_A": [[-2.16, 1.25, 7.15], [-4.33, 0.01, 8.81], [-4.33, 2.5, 10.79], [-2.17, 1.25, 12.67], [-4.33, 0.0, 14.55], [-4.33, 2.5, 16.52], [-2.17, 1.25, 18.18], [-4.33, 0.0, 21.26], [-4.33, 2.5, 22.92], [-2.17, 1.25, 24.89], [-4.33, 0.0, 26.77], [-4.31, 2.45, 28.59], [-2.12, 1.33, 30.33], [-2.1, 3.44, 32.53], [-4.33, 5.01, 7.15], [-6.5, 3.76, 8.81], [-6.5, 6.26, 10.79], [-4.33, 5.0, 12.67], [-6.5, 3.75, 14.55], [-6.5, 6.25, 16.52], [-4.33, 5.0, 18.18], [-6.5, 3.75, 21.26], [-6.5, 6.25, 22.92], [-4.33, 5.0, 24.89], [-6.5, 3.75, 26.77], [-6.55, 6.28, 28.7], [-4.49, 4.74, 30.74], [-3.82, 6.96, 32.55], [-6.5, 1.25, 7.15], [-8.66, 0.01, 8.81], [-0.0, 2.5, 10.79], [-6.5, 1.25, 12.67], [-8.67, 0.0, 14.55], [0.0, 2.5, 16.52], [-6.5, 1.25, 18.18], [-8.67, 0.0, 21.26], [-8.67, 2.5, 22.92], [-6.5, 1.25, 24.89], [0.0, 0.0, 26.77], [-8.64, 2.49, 28.76], [-5.16, 2.51, 32.41], [-7.6, 4.03, 32.85], [-8.66, 5.01, 7.15], [-2.16, 3.76, 8.81], [-2.17, 6.26, 10.79], [-8.67, 5.0, 12.67], [-2.17, 3.75, 14.55], [-2.17, 6.25, 16.52], [0.0, 5.0, 18.18], [-2.17, 3.75, 21.26], [-2.17, 6.25, 22.92], [0.0, 5.0, 24.89], [-2.17, 3.75, 26.77], [-2.22, 6.28, 28.55], [-0.11, 5.27, 30.32], [-0.23, 7.43, 32.51], [-4.9, 3.6, 46.73], [-3.45, 5.11, 46.49], [-4.9, 5.65, 44.88], [-4.9, 3.51, 44.59], [-3.46, 4.02, 42.95], [-4.9, 5.61, 42.66], [-3.46, 6.12, 41.06], [-3.46, 3.97, 40.74], [-4.9, 4.47, 39.14], [-3.45, 6.08, 38.82], [-3.45, 2.82, 37.21], [-4.89, 4.44, 36.92], [-3.47, 4.91, 35.36], [-2.01, 6.55, 34.87], [-6.35, 7.35, 46.73], [-4.9, 1.35, 46.49], [-6.35, 1.9, 44.88], [-6.34, 7.26, 44.59], [-4.9, 0.26, 42.95], [-6.34, 1.86, 42.66], [-4.9, 2.36, 41.06], [-4.9, 0.22, 40.74], [-6.35, 0.72, 39.14], [-4.9, 2.32, 38.83], [-4.9, 6.58, 37.23], [-6.35, 0.68, 36.9], [-4.9, 1.14, 35.4], [-3.48, 2.8, 34.93], [-7.79, 3.6, 46.73], [-6.34, 5.11, 46.49], [-7.79, 5.65, 44.88], [-7.79, 3.51, 44.59], [-6.35, 4.02, 42.95], [-7.79, 5.61, 42.66], [-6.35, 6.12, 41.06], [-6.35, 3.97, 40.74], [-7.79, 4.47, 39.13], [-6.35, 6.08, 38.83], [-6.34, 2.82, 37.23], [-7.79, 4.44, 36.89], [-6.32, 4.92, 35.44], [-4.95, 6.54, 35.0], [-0.57, 7.35, 46.73], [-7.79, 1.35, 46.49], [-0.57, 1.9, 44.88], [-0.57, 7.26, 44.59], [-7.79, 0.26, 42.95], [-0.57, 1.86, 42.66], [-7.79, 2.36, 41.06], [-7.79, 0.22, 40.74], [-0.57, 0.72, 39.13], [-7.79, 2.33, 38.82], [-7.8, 6.58, 37.2], [-0.57, 0.68, 36.86], [-7.77, 1.16, 35.36], [-6.32, 2.78, 35.01], [-2.01, 3.6, 46.73], [-0.56, 5.11, 46.49], [-2.01, 5.65, 44.88], [-2.01, 3.51, 44.59], [-0.57, 4.02, 42.95], [-2.01, 5.61, 42.66], [-0.57, 6.12, 41.06], [-0.57, 3.97, 40.74], [-2.01, 4.47, 39.13], [-0.57, 6.08, 38.81], [-0.57, 2.82, 37.19], [-2.01, 4.44, 36.87], [-0.57, 4.93, 35.37], [-7.73, 6.53, 34.92], [-3.46, 7.35, 46.73], [-2.01, 1.35, 46.49], [-3.46, 1.9, 44.88], [-3.46, 7.26, 44.59], [-2.01, 0.26, 42.95], [-3.46, 1.86, 42.66], [-2.01, 2.36, 41.06], [-2.01, 0.22, 40.74], [-3.45, 0.72, 39.13], [-2.01, 2.33, 38.81], [-2.01, 6.58, 37.18], [-3.45, 0.68, 36.88], [-2.02, 1.15, 35.33], [-0.55, 2.8, 34.92]], "largest_force_eV_per_A": 0.06}, "notes_on_the_results": {"warnings": ["The Fermi level has reached r²SCAN's own conduction band, whose carriers hold it back, so the barriers are less sure. The edges are read just behind the relaxed atoms.", "A negative barrier's size isn't reliable, since the edges were corrected after the charge had settled, and the k-mesh misses the band's extremum. It means that there is little or no barrier, and that the other is about the gap.", "The joined cell has rearranged, moving an atom of Sb in SnSb₂Te₄ by 2.6 Å, and another search could end elsewhere.", "The crystals have begun to react or mix, and the values include that. These atoms have lost at least half of their shortest bonds to their own crystal, and are bonded to the other: 1 Sb of SnSb₂Te₄ (from Te to Ta)."]}, "run_times": ["structure search with the learned potential PET-MAD and D3 (140 atoms): 199 s on 16 vCPUs (AMD EPYC).", "r²SCAN+rVV10 potentials and edges of a bulk crystal in our DFT code (7 atoms): 6 s on 16 vCPUs (AMD EPYC).", "HSE06 band edges of a bulk crystal in our DFT code (7 atoms): 11 s on 16 vCPUs (AMD EPYC).", "r²SCAN+rVV10 relaxation of a slab in our DFT code, 3 runs (56 to 140 atoms): 71 to 719 s each on 16 vCPUs (AMD EPYC).", "r²SCAN+rVV10 single point of a slab in our DFT code, 3 runs (56 to 140 atoms): 43 to 508 s each on 16 vCPUs (AMD EPYC)."]}